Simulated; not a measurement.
{"material": "C2/c Y₂MoO₆(100) on F-43m BN(110)", "family": "junctions of semiconductors and insulators", "design": {"substrate": "BN F-43m", "film": "Y2MoO6", "fit": 1}, "method": "One abrupt interface between two stoichiometric slabs in vacuum, at 0 K, with the film strained to the substrate. Indices are on the axes of each space group's standard setting. Each crystal was relaxed beforehand in r²SCAN+rVV10 in VASP. The learned potential PET-MAD ranked its faces and endings, and with D3 chose the arrangement, and but for magnetic metals and some other magnets set the film's thinning and inner displacements and each slab's far face, which DFT holds as they are. r²SCAN+rVV10 in our DFT code (PAW, 480 eV, dipole correction) relaxed up to 6 Å on each side of the interface, and the same atoms of each slab alone, for up to three pairs of endings. The values are those of the pair with the highest work of separation less the cost of its two cuts, which is the potential's less what the bare slabs gain in DFT. Band edges are those of the unstrained bulk crystals in HSE06, plus any spin–orbit shift from r²SCAN in VASP, lined up by the atoms' potentials in each slab's middle, and followed to the interface along any field there.", "check_against_measurements": {"summary": "The valence offsets were compared with published measurements on 103 pairs, whatever face was measured, and the conduction offsets on 40, many of them derived from measured gaps. They were 0.91 and 0.93 eV off (root mean square). Half of the valence offsets were within 0.38 eV, but 19 missed by over 1 eV, and the worst by 3.9 eV. Sorted afterwards, those with a face that is said to be made neutral by a partly filled plane, or with a warning of a field, did no better than predicting no change, and those with a gap of over 6 eV were about 1.2 eV off. The work and the dipole are unchecked. About a fifth of the library was added after this comparison: most of its magnets, ordered alloys and semimetals, every crystal of over 24 atoms, and those with Pr, Nd or a noble gas.", "properties": {"valence offset": {"bar": "missed, with a mean error in a change of 0.92 eV, against a bar of 0.35 and 1.76 for predicting no change", "least_change_taken_as_resolved": "0.95 eV"}, "conduction offset": {"bar": "missed, with a mean error in a change of 0.70 eV, against a bar of 0.35 and 1.42 for predicting no change", "least_change_taken_as_resolved": "0.95 eV"}}}, "known_limit": "Our DFT code often warns that a k-mesh, which is shifted off Γ, lacks the crystal's symmetry. For 107 bulk crystals with that warning, the HSE06 gaps were within 0.1 eV of VASP's. Its effect on the slabs is untested.", "warnings": ["Only those faces of Y₂MoO₆ that have small cells were tried, so it may have one of lower energy.", "Nothing tests how far the two crystals would react in time, or whether this interface could be grown. Other faces, endings or oxygen contents can give very different values."], "caution": "Some of these results are doubtful; see the notes after them.", "substrate": {"formula": "BN", "space_group": "F-43m", "lattice_lengths_A": [3.611, 3.611, 3.611], "face": "(110)", "cells_in_the_ending": 1, "outer_planes_before_relaxing": "BN, BN at 1.3 Å, BN at 2.6 Å", "on_the_relaxed_bare_face": "each element's outermost atom lies at a depth of 0.0 Å for N and 0.2 Å for B", "hse06_gap_eV": 5.79, "r2scan_rvv10_gap_without_spin_orbit_coupling_eV": 4.96, "spin_orbit_coupling_included": false, "bare_ionisation_energy_eV": 7.93, "bare_electron_affinity_eV": 2.14}, "film": {"formula": "Y2MoO6", "space_group": "C2/c", "lattice_lengths_A": [16.307, 10.98, 5.335], "face": "(100)", "cells_in_the_ending": 1, "outer_planes_before_relaxing": "O₄, Y₂Mo₂ at 1.1 Å, O₄ at 2.1 Å, O₄ at 2.5 Å", "on_the_relaxed_bare_face": "each element's outermost atom lies at a depth of 0.0 Å for O, 1.1 Å for Mo and 1.2 Å for Y", "note": "The lattice lengths are the unstrained crystal's, and the bare levels the strained film's.", "hse06_gap_eV": 3.33, "r2scan_rvv10_gap_without_spin_orbit_coupling_eV": 2.3, "spin_orbit_coupling_included": true, "bare_ionisation_energy_eV": 6.67, "bare_electron_affinity_eV": 3.33}, "fit": "1 cell of Y₂MoO₆(100) on 6 of BN(110), with [001] along [1-10], in 55.3 Å² and 240 atoms; the film is strained by −1.4% and −4.3% in the plane and +2.3% along its normal", "values": {"valence_offset_eV": -1.4, "conduction_offset_eV": -3.87, "work_of_separation_J_per_m2": 1.34, "shortest_distance_across_A": 1.49, "interface_dipole_eV": -2.67, "alignment": "staggered (type II), with the lower conduction edge in Y₂MoO₆ and the higher valence edge in BN"}, "standard_errors": {}, "definitions": {"valence_offset_eV": "The film's valence edge less the substrate's.", "conduction_offset_eV": "The film's conduction edge less the substrate's.", "work_of_separation_J_per_m2": "The energy to part the interface into two relaxed slabs, with the film still strained.", "shortest_distance_across_A": "The shortest distance between an atom of the substrate and one of the film.", "interface_dipole_eV": "How far joining raises the film's levels against the substrate's, from where a common vacuum level puts them."}, "search": ["the learned potential PET-MAD, with D3's dispersion, relaxed 32 placings, and has a work of separation of 1.55 J/m² for this one", "BN ends, before relaxing and in one cell of its face, in BN, BN at 1.3 Å, BN at 2.6 Å", "Y₂MoO₆ ends, before relaxing and in one cell of its face, in O₄, Y₂Mo₂ at 1.1 Å, O₄ at 2.1 Å, O₄ at 2.5 Å"], "other_endings": [], "bonding": "shortest distance across 1.49 Å (O–B, the film's atom first); contacts within 1.17 times their covalent radii and 0.7 Å of both atoms' shortest: O–B 7.2 per nm² at 1.49–1.54 Å, Y–N 3.6 per nm² at 2.35–2.44 Å", "structure": {"cell_A": [[5.106, 0.0, 0.0], [0.0, 10.832, 0.0], [0.0, 0.0, 50.4]], "symbols": "B N B N B N B N B N B N B N B N B N B N B N B N B N B N B N B N B N B N B N B N B N B N B N B N B N B N B N B N B N B N B N B N B N B N B N B N B N B N B N B N B N B N B N B N B N B N B N B N B N B N B N B N B N B N B N B N B N B N B N B N B N B N B N B N B N B N O O O O Y Y Mo Mo O O O O O O O O Y Y Y Y O O O O O O O O Mo Mo Y Y O O O O O O O O Y Y Mo Mo O O O O O O O O Y Y Y Y O O O O O O O O Mo Mo Y Y O O O O O O O O Y Y Mo Mo O O O O O O O O Y Y Y Y O O O O O O O O Mo Mo Y Y O O O O", "substrate_atoms": 132, "positions_from_the_learned_potential_A": [[5.11, 3.42, 6.79], [1.28, 2.76, 6.57], [1.28, 1.8, 7.8], [5.11, 0.92, 7.82], [0.0, 10.83, 9.14], [1.28, 2.71, 9.12], [1.28, 1.81, 10.39], [0.0, 0.9, 10.39], [0.0, 3.61, 11.67], [1.28, 2.71, 11.67], [1.28, 1.81, 12.94], [0.0, 0.9, 12.94], [0.0, 0.0, 14.22], [1.28, 2.71, 14.22], [1.28, 1.81, 15.5], [0.0, 0.9, 15.5], [0.0, 0.01, 16.79], [1.28, 2.7, 16.77], [1.28, 1.77, 18.12], [5.1, 0.86, 18.09], [0.0, 10.65, 19.34], [1.28, 2.71, 19.26], [5.11, 7.03, 6.79], [1.28, 6.38, 6.57], [1.28, 5.41, 7.8], [5.11, 4.53, 7.82], [0.0, 3.61, 9.14], [1.28, 6.32, 9.12], [1.28, 5.42, 10.39], [0.0, 4.51, 10.39], [0.0, 7.22, 11.67], [1.28, 6.32, 11.67], [1.28, 5.42, 12.94], [0.0, 4.51, 12.94], [0.0, 3.61, 14.22], [1.28, 6.32, 14.22], [1.28, 5.42, 15.5], [0.0, 4.51, 15.5], [0.0, 3.6, 16.79], [1.28, 6.31, 16.76], [1.28, 5.38, 18.05], [0.0, 4.54, 18.07], [0.02, 3.47, 19.36], [1.28, 6.47, 19.32], [5.11, 10.64, 6.79], [1.28, 9.99, 6.57], [1.28, 9.02, 7.8], [5.11, 8.14, 7.82], [0.0, 7.22, 9.14], [1.28, 9.93, 9.12], [1.28, 9.03, 10.39], [0.0, 8.12, 10.39], [0.0, 10.83, 11.67], [1.28, 9.93, 11.67], [1.28, 9.03, 12.94], [0.0, 8.12, 12.94], [0.0, 7.22, 14.22], [1.28, 9.93, 14.22], [1.28, 9.03, 15.5], [0.0, 8.12, 15.5], [5.1, 7.21, 16.73], [1.28, 9.93, 16.75], [1.28, 9.03, 18.04], [5.1, 8.14, 17.99], [5.09, 7.1, 19.03], [1.27, 9.84, 19.28], [2.55, 3.42, 6.79], [3.83, 2.76, 6.57], [3.83, 1.8, 7.8], [2.55, 0.92, 7.82], [2.55, 10.83, 9.14], [3.83, 2.71, 9.12], [3.83, 1.81, 10.39], [2.55, 0.9, 10.39], [2.55, 3.61, 11.67], [3.83, 2.71, 11.67], [3.83, 1.81, 12.94], [2.55, 0.9, 12.94], [2.55, 0.0, 14.22], [3.83, 2.71, 14.22], [3.83, 1.81, 15.5], [2.55, 0.9, 15.5], [2.55, 0.01, 16.78], [3.83, 2.7, 16.78], [3.83, 1.76, 18.14], [2.55, 0.86, 18.06], [2.53, 10.68, 19.3], [3.84, 2.72, 19.29], [2.55, 7.03, 6.79], [3.83, 6.38, 6.57], [3.83, 5.41, 7.8], [2.55, 4.53, 7.82], [2.55, 3.61, 9.14], [3.83, 6.32, 9.12], [3.83, 5.42, 10.39], [2.55, 4.51, 10.39], [2.55, 7.22, 11.67], [3.83, 6.32, 11.67], [3.83, 5.42, 12.94], [2.55, 4.51, 12.94], [2.55, 3.61, 14.22], [3.83, 6.32, 14.22], [3.83, 5.42, 15.5], [2.55, 4.51, 15.5], [2.55, 3.6, 16.79], [3.83, 6.31, 16.76], [3.83, 5.39, 18.07], [2.55, 4.54, 18.08], [2.55, 3.46, 19.38], [3.83, 6.48, 19.34], [2.55, 10.64, 6.79], [3.83, 9.99, 6.57], [3.83, 9.02, 7.8], [2.55, 8.14, 7.82], [2.55, 7.22, 9.14], [3.83, 9.93, 9.12], [3.83, 9.03, 10.39], [2.55, 8.12, 10.39], [2.55, 10.83, 11.67], [3.83, 9.93, 11.67], [3.83, 9.03, 12.94], [2.55, 8.12, 12.94], [2.55, 7.22, 14.22], [3.83, 9.93, 14.22], [3.83, 9.03, 15.5], [2.55, 8.12, 15.5], [2.55, 7.21, 16.72], [3.83, 9.93, 16.75], [3.82, 9.03, 18.03], [2.55, 8.14, 17.99], [2.56, 7.11, 19.02], [3.82, 9.83, 19.29], [0.85, 1.87, 43.83], [3.4, 2.5, 43.82], [2.65, 10.52, 43.81], [0.09, 4.69, 43.82], [4.02, 9.1, 42.62], [1.47, 6.1, 42.62], [1.75, 0.85, 42.79], [4.31, 3.53, 42.79], [0.46, 10.67, 41.98], [3.01, 4.54, 41.98], [0.4, 7.8, 41.77], [2.95, 7.41, 41.77], [2.5, 1.79, 41.42], [5.06, 2.58, 41.42], [3.08, 10.09, 41.11], [0.52, 5.11, 41.11], [4.18, 6.43, 40.15], [1.62, 8.78, 40.15], [4.23, 0.79, 40.16], [1.68, 3.58, 40.16], [2.9, 5.04, 38.99], [0.35, 10.17, 38.99], [3.36, 2.5, 38.85], [0.81, 1.87, 38.86], [0.4, 7.4, 38.73], [2.95, 7.81, 38.73], [0.3, 4.56, 38.44], [2.85, 10.65, 38.44], [4.01, 3.69, 37.69], [1.46, 0.68, 37.7], [1.8, 6.32, 37.48], [4.36, 8.88, 37.48], [2.81, 4.39, 36.54], [0.26, 10.81, 36.53], [4.82, 2.73, 36.41], [2.27, 1.64, 36.41], [3.48, 7.06, 35.95], [0.93, 8.14, 35.95], [0.39, 5.4, 35.83], [2.94, 9.8, 35.83], [1.39, 3.46, 34.88], [3.95, 0.91, 34.88], [4.29, 6.1, 34.66], [1.74, 9.1, 34.67], [2.89, 5.23, 33.92], [0.35, 9.97, 33.93], [2.79, 2.4, 33.66], [0.23, 1.98, 33.67], [4.94, 7.27, 33.48], [2.39, 7.94, 33.48], [0.3, 4.75, 33.39], [2.86, 10.46, 33.39], [1.54, 1.02, 32.22], [4.1, 3.35, 32.22], [1.54, 6.14, 32.22], [4.1, 9.06, 32.22], [0.23, 10.46, 31.05], [2.79, 4.75, 31.05], [0.7, 7.94, 30.95], [3.25, 7.27, 30.96], [2.85, 1.98, 30.77], [0.3, 2.4, 30.77], [2.74, 9.97, 30.51], [0.19, 5.23, 30.51], [1.35, 9.1, 29.77], [3.9, 6.1, 29.77], [4.25, 0.91, 29.55], [1.69, 3.46, 29.55], [0.15, 9.8, 28.61], [2.7, 5.4, 28.61], [2.16, 8.15, 28.48], [4.71, 7.05, 28.49], [0.82, 1.64, 28.03], [3.37, 2.72, 28.03], [2.83, 10.82, 27.9], [0.28, 4.39, 27.9], [3.84, 8.88, 26.96], [1.29, 6.32, 26.96], [1.63, 0.68, 26.74], [4.18, 3.69, 26.74], [0.22, 10.65, 26.0], [2.77, 4.56, 26.02], [0.11, 7.84, 25.61], [2.66, 7.36, 25.62], [2.3, 1.85, 25.54], [4.82, 2.51, 25.53], [2.71, 10.14, 25.5], [0.15, 5.07, 25.54], [4.05, 6.46, 24.21], [1.51, 8.72, 24.18], [3.96, 0.69, 24.36], [1.4, 3.66, 24.43], [2.73, 4.84, 23.08], [0.18, 10.27, 23.05], [3.62, 2.25, 22.65], [1.06, 2.04, 22.86], [0.16, 7.53, 22.63], [2.72, 7.59, 22.61], [0.05, 4.73, 22.96], [2.64, 10.38, 22.83], [3.88, 3.8, 21.89], [1.34, 0.6, 21.9], [1.4, 6.0, 21.65], [4.02, 9.05, 21.63], [2.56, 4.26, 20.66], [5.07, 0.44, 20.71], [0.04, 4.28, 20.61], [2.51, 0.66, 20.55]], "relaxed_positions_A": [[5.11, 3.42, 6.79], [1.28, 2.76, 6.57], [1.28, 1.8, 7.8], [5.11, 0.92, 7.82], [0.0, 10.83, 9.14], [1.28, 2.71, 9.12], [1.28, 1.81, 10.39], [0.0, 0.9, 10.39], [0.0, 3.61, 11.67], [1.28, 2.71, 11.67], [1.28, 1.81, 12.94], [0.0, 0.9, 12.94], [0.0, 0.0, 14.22], [1.28, 2.71, 14.22], [1.28, 1.81, 15.5], [0.0, 0.9, 15.5], [-0.01, 0.0, 16.79], [1.28, 2.7, 16.77], [1.27, 1.77, 18.11], [5.1, 0.86, 18.1], [-0.01, 10.68, 19.33], [1.28, 2.71, 19.26], [5.11, 7.03, 6.79], [1.28, 6.38, 6.57], [1.28, 5.41, 7.8], [5.11, 4.53, 7.82], [0.0, 3.61, 9.14], [1.28, 6.32, 9.12], [1.28, 5.42, 10.39], [0.0, 4.51, 10.39], [0.0, 7.22, 11.67], [1.28, 6.32, 11.67], [1.28, 5.42, 12.94], [0.0, 4.51, 12.94], [0.0, 3.61, 14.22], [1.28, 6.32, 14.22], [1.28, 5.42, 15.5], [0.0, 4.51, 15.5], [0.0, 3.6, 16.78], [1.28, 6.32, 16.76], [1.28, 5.39, 18.05], [0.01, 4.54, 18.08], [0.03, 3.5, 19.32], [1.28, 6.48, 19.34], [5.11, 10.64, 6.79], [1.28, 9.99, 6.57], [1.28, 9.02, 7.8], [5.11, 8.14, 7.82], [0.0, 7.22, 9.14], [1.28, 9.93, 9.12], [1.28, 9.03, 10.39], [0.0, 8.12, 10.39], [0.0, 10.83, 11.67], [1.28, 9.93, 11.67], [1.28, 9.03, 12.94], [0.0, 8.12, 12.94], [0.0, 7.22, 14.22], [1.28, 9.93, 14.22], [1.28, 9.03, 15.5], [0.0, 8.12, 15.5], [5.11, 7.22, 16.74], [1.27, 9.93, 16.76], [1.28, 9.04, 18.06], [5.1, 8.15, 18.01], [5.1, 7.12, 19.04], [1.27, 9.85, 19.33], [2.55, 3.42, 6.79], [3.83, 2.76, 6.57], [3.83, 1.8, 7.8], [2.55, 0.92, 7.82], [2.55, 10.83, 9.14], [3.83, 2.71, 9.12], [3.83, 1.81, 10.39], [2.55, 0.9, 10.39], [2.55, 3.61, 11.67], [3.83, 2.71, 11.67], [3.83, 1.81, 12.94], [2.55, 0.9, 12.94], [2.55, 0.0, 14.22], [3.83, 2.71, 14.22], [3.83, 1.81, 15.5], [2.55, 0.9, 15.5], [2.55, 0.01, 16.78], [3.83, 2.7, 16.79], [3.83, 1.76, 18.14], [2.55, 0.87, 18.08], [2.53, 10.7, 19.3], [3.84, 2.72, 19.33], [2.55, 7.03, 6.79], [3.83, 6.38, 6.57], [3.83, 5.41, 7.8], [2.55, 4.53, 7.82], [2.55, 3.61, 9.14], [3.83, 6.32, 9.12], [3.83, 5.42, 10.39], [2.55, 4.51, 10.39], [2.55, 7.22, 11.67], [3.83, 6.32, 11.67], [3.83, 5.42, 12.94], [2.55, 4.51, 12.94], [2.55, 3.61, 14.22], [3.83, 6.32, 14.22], [3.83, 5.42, 15.5], [2.55, 4.51, 15.5], [2.55, 3.59, 16.78], [3.83, 6.32, 16.77], [3.83, 5.39, 18.05], [2.56, 4.55, 18.09], [2.54, 3.49, 19.33], [3.83, 6.5, 19.39], [2.55, 10.64, 6.79], [3.83, 9.99, 6.57], [3.83, 9.02, 7.8], [2.55, 8.14, 7.82], [2.55, 7.22, 9.14], [3.83, 9.93, 9.12], [3.83, 9.03, 10.39], [2.55, 8.12, 10.39], [2.55, 10.83, 11.67], [3.83, 9.93, 11.67], [3.83, 9.03, 12.94], [2.55, 8.12, 12.94], [2.55, 7.22, 14.22], [3.83, 9.93, 14.22], [3.83, 9.03, 15.5], [2.55, 8.12, 15.5], [2.55, 7.22, 16.73], [3.82, 9.93, 16.76], [3.82, 9.04, 18.04], [2.55, 8.15, 18.0], [2.57, 7.13, 19.04], [3.81, 9.85, 19.32], [0.92, 1.81, 43.77], [3.47, 2.45, 43.77], [2.71, 10.46, 43.76], [0.16, 4.63, 43.77], [4.09, 9.04, 42.57], [1.53, 6.04, 42.57], [1.82, 0.79, 42.74], [4.37, 3.47, 42.74], [0.52, 10.61, 41.92], [3.08, 4.48, 41.92], [0.46, 7.74, 41.71], [3.02, 7.35, 41.72], [2.57, 1.73, 41.37], [5.12, 2.52, 41.37], [3.14, 10.03, 41.06], [0.59, 5.05, 41.06], [4.24, 6.37, 40.1], [1.69, 8.72, 40.09], [4.3, 0.74, 40.1], [1.75, 3.52, 40.1], [2.97, 4.98, 38.94], [0.42, 10.11, 38.94], [3.43, 2.44, 38.8], [0.87, 1.81, 38.8], [0.46, 7.34, 38.68], [3.02, 7.75, 38.68], [0.37, 4.5, 38.38], [2.92, 10.59, 38.38], [4.08, 3.63, 37.64], [1.53, 0.62, 37.64], [1.87, 6.26, 37.43], [4.42, 8.82, 37.43], [2.88, 4.33, 36.48], [0.32, 10.75, 36.48], [4.89, 2.67, 36.35], [2.34, 1.58, 36.36], [3.55, 7.0, 35.9], [0.99, 8.08, 35.9], [0.46, 5.34, 35.78], [3.01, 9.74, 35.77], [1.46, 3.4, 34.83], [4.02, 0.85, 34.83], [4.36, 6.04, 34.61], [1.8, 9.04, 34.62], [2.96, 5.17, 33.87], [0.41, 9.91, 33.87], [2.85, 2.34, 33.61], [0.3, 1.92, 33.61], [5.01, 7.21, 33.43], [2.45, 7.88, 33.43], [0.37, 4.69, 33.33], [2.92, 10.4, 33.33], [1.61, 0.96, 32.17], [4.16, 3.29, 32.16], [1.61, 6.08, 32.17], [4.16, 9.0, 32.16], [0.3, 10.4, 31.0], [2.86, 4.69, 31.0], [0.77, 7.88, 30.9], [3.32, 7.21, 30.9], [2.92, 1.92, 30.72], [0.37, 2.34, 30.72], [2.81, 9.91, 30.46], [0.26, 5.17, 30.46], [1.42, 9.05, 29.72], [3.97, 6.04, 29.72], [4.31, 0.85, 29.5], [1.76, 3.4, 29.5], [0.21, 9.75, 28.56], [2.76, 5.34, 28.55], [2.23, 8.09, 28.43], [4.78, 7.0, 28.43], [0.89, 1.58, 27.97], [3.44, 2.66, 27.97], [2.9, 10.76, 27.85], [0.34, 4.33, 27.85], [3.9, 8.82, 26.9], [1.35, 6.26, 26.91], [1.69, 0.62, 26.69], [4.25, 3.63, 26.69], [0.29, 10.59, 25.95], [2.85, 4.51, 25.97], [0.18, 7.76, 25.61], [2.74, 7.31, 25.61], [2.37, 1.8, 25.52], [4.89, 2.44, 25.51], [2.78, 10.09, 25.45], [0.23, 4.99, 25.5], [4.09, 6.37, 24.17], [1.56, 8.65, 24.14], [4.03, 0.64, 24.25], [1.47, 3.59, 24.35], [2.75, 4.8, 23.04], [0.2, 10.15, 23.01], [3.53, 2.22, 22.65], [0.96, 1.87, 22.99], [0.19, 7.46, 22.66], [2.75, 7.53, 22.62], [0.07, 4.62, 22.94], [2.68, 10.29, 22.78], [3.89, 3.75, 21.82], [1.35, 0.52, 21.9], [1.41, 5.97, 21.62], [4.05, 8.95, 21.58], [2.55, 4.26, 20.66], [5.06, 0.48, 20.74], [0.04, 4.3, 20.58], [2.5, 0.72, 20.56]], "largest_force_eV_per_A": 0.241}, "notes_on_the_results": {"warnings": ["In the slab of Y₂MoO₆, the elements' potentials have shifted from the bulk's by amounts that differ by 0.28 eV, and their mean places its edges.", "The joined cell has rearranged, moving an atom of O in Y₂MoO₆ by 1.7 Å, and another search could end elsewhere."]}, "run_times": ["structure search with the learned potential PET-MAD and D3 (240 atoms): 1,551 s on 16 vCPUs (AMD EPYC).", "r²SCAN+rVV10 potentials and edges of a bulk crystal in our DFT code, 2 runs (2 to 36 atoms): 5 to 29 s each on 16 vCPUs (AMD EPYC, Intel Xeon).", "HSE06 band edges of a bulk crystal in our DFT code (2 atoms): 6 s on 16 vCPUs (AMD EPYC).", "HSE06 band edges of a bulk crystal in our DFT code (36 atoms): 14 s on 60 vCPUs (AMD EPYC).", "r²SCAN+rVV10 relaxation of a slab in our DFT code, 3 runs (108 to 240 atoms): 93 to 1,719 s each on 16 vCPUs (AMD EPYC).", "r²SCAN+rVV10 single point of a slab in our DFT code, 3 runs (108 to 240 atoms): 34 to 143 s each on 16 vCPUs (AMD EPYC, Intel Xeon)."]}